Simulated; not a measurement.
{"formula": "Fr5HF4", "space_group": "I4/m", "property": "relaxed structure and formation energy", "method": {"name": "r²SCAN+rVV10", "program": "dft", "known_error": "On compounds with a large volume per atom in our tests, it missed measured formation enthalpies by 0.06 eV per atom and volumes by 1.7% on average."}, "notes": ["A learned potential took the relaxation's first steps, and DFT finished it. No distortion of lower symmetry was looked for, except any that an order of spins or orbitals brings, so the crystal may be unstable against one.", "The values with spin–orbit coupling rest on a further run, with no atom moved. All the others leave it out.", "The hull is built from a list of measured and predicted phases of these elements, in the same method. Most of those were relaxed by a learned potential and then loosely by DFT, which in a few left the potential's cell as it was.", "A label such as Fr1 counts that element's sites, in the structure's order.", "The formation energy is relative to bcc Fr (a calculated form, as the solid has never been made), H₂ molecules and F₂ molecules.", "Our list of phases has no other structure of this formula, so none was compared.", "Nearly all the compounds of Fr from which the hull is built are copies of like elements' compounds, so a missing competing phase is likelier than usual.", "Francium has no stable isotope, so this crystal is radioactive.", "The gap in r²SCAN+rVV10 is typically 20 to 30% too narrow, by our tests."], "values": {"formation_energy_eV_per_atom": -2.307, "energy_above_hull_meV_per_atom": 1, "band_gap_eV": 3.21, "gap_is_direct": false, "least_direct_gap_eV": 3.69, "density_g_per_cm3": 6.85, "volume_Å3_per_atom": 28.91, "magnetic_order": "none", "formation_energy_with_spin_orbit_eV_per_atom": -2.311, "band_gap_with_spin_orbit_eV": 3.18, "least_direct_gap_with_spin_orbit_eV": 3.66, "dimensions_of_bonding": 3, "is_polar": false, "nearest_neighbours_Å": {"Fr–F": 3.03, "Fr–H": 3.07}, "neighbours": {"Fr1": "2 H at 3.07 Å and 4 F at 3.07 Å [FrH₂F₄ octahedron]", "Fr2": "5 F (2 at 3.03, 2 at 3.07 and 1 at 3.08 Å) and 1 H at 3.14 Å [FrF₅H octahedron]", "H": "6 Fr (2 at 3.07 and 4 at 3.14 Å)", "F": "6 Fr (2 at 3.03, 3 at 3.07 and 1 at 3.08 Å)"}, "lowest_mixture_of_other_formulas": [{"formula": "FrF", "space_group": "Fm-3m", "share_of_atoms": 0.8, "formation_energy_eV_per_atom": -2.829, "structure_is_by_analogy": true}, {"formula": "FrH", "space_group": "Fm-3m", "share_of_atoms": 0.2, "formation_energy_eV_per_atom": -0.226, "structure_is_by_analogy": true}], "energy_above_that_mixture_meV_per_atom": 1}, "structure": {"cell": {"a": 9.706, "c": 6.138}, "sites": [["Fr", "2a", 0, 0, 0], ["Fr", "8h", 0.194, 0.3966, 0], ["H", "2b", 0, 0, 0.5], ["F", "8h", 0.1031, 0.7004, 0]], "relaxed_in": "r²SCAN+rVV10", "before_relaxation": {"source": "a guess, made by putting other elements into another crystal's structure, with its cell estimated from like compounds, by learned potentials and a fit to DFT's volumes", "space_group": "I4/m", "cell": {"a": 9.857, "c": 6.239}, "sites": [["Fr", "2a", 0, 0, 0], ["Fr", "8h", 0.1927, 0.3959, 0], ["H", "2b", 0, 0, 0.5], ["F", "8h", 0.103, 0.6997, 0]]}}, "notes_on_the_results": {"notes": ["The relaxed crystal is itself among the listed phases, one built by analogy with a form of Cs₅HF₄.", "No moments survive from a start with parallel spins.", "The band gap is indirect, from the zone-boundary point k = (0.5, 0.5, 0.5) to Γ. The least direct gap lies at the zone-boundary point k = (0.5, 0, 0.5). Here k is in the reciprocal axes of the conventional cell."]}, "run_times": {"relaxation_and_ground_state": ["The learned potential PET-MAD, first guess at the structure, which DFT may not use (10 atoms): 16 s on 4 vCPUs (Intel Xeon).", "r²SCAN+rVV10 single point, 3 runs (10 atoms): from 21 s (24 k-points) to 58 s (32 k-points, spin-polarised) on 4 vCPUs (AMD EPYC), summing to 1.9 min.", "r²SCAN+rVV10 relaxation (10 atoms, 32 k-points, 6 steps): 2.6 min on 4 vCPUs (AMD EPYC).", "r²SCAN+rVV10 single point with band energies, 2 runs (10 atoms, 32 k-points): 26 s (bands at 29 k-points) and 28 s (bands at 46 k-points) on 4 vCPUs (AMD EPYC).", "r²SCAN+rVV10+SOC single point with band energies (10 atoms, 24 k-points, bands at 9 k-points): 24 s on 16 vCPUs (AMD EPYC).", "Together these used 29 vCPU-minutes."]}}